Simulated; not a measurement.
{"formula": "Fr2RhO3", "space_group": "Cmcm", "property": "relaxed structure and formation energy", "method": {"name": "r²SCAN+rVV10", "program": "dft", "known_error": "On compounds with a large volume per atom in our tests, it missed measured formation enthalpies by 0.06 eV per atom and volumes by 1.7% on average."}, "notes": ["A learned potential took the relaxation's first steps, and DFT finished it. No distortion of lower symmetry was looked for, except any that an order of spins or orbitals brings, so the crystal may be unstable against one.", "The values with spin–orbit coupling rest on a further run, with no atom moved and the spins started along c. All the others leave it out.", "The hull is built from a list of measured and predicted phases of these elements, in the same method. Most of those were relaxed by a learned potential and then loosely by DFT, which in a few left the potential's cell as it was.", "A label such as Fr1 counts that element's sites, in the structure's order.", "The formation energy is relative to bcc Fr (a calculated form, as the solid has never been made), fcc Rh and O₂ molecules.", "Nearly all the compounds of Fr from which the hull is built are copies of like elements' compounds, so a missing competing phase is likelier than usual.", "Francium has no stable isotope, so this crystal is radioactive.", "Without a U, the gap in r²SCAN+rVV10 of a compound with moments on an open d shell can be several times too narrow.", "The magnetic orders were compared without spin–orbit coupling, which is strong on Rh, and can change which is lowest.", "r²SCAN+rVV10 can choose the wrong magnetic order, or give one to a crystal that really has none."], "caution": "Some of these results are doubtful; see the notes after them.", "structure": {"cell": {"a": 6.753, "b": 12.026, "c": 8.282}, "sites": [["Fr", "4a", 0, 0, 0], ["Fr", "4c", 0, 0.3284, 0.25], ["Rh", "4c", 0, 0.6672, 0.25], ["O", "4c", 0, 0.8176, 0.25], ["O", "8g", 0.2366, 0.6059, 0.25]], "relaxed_in": "r²SCAN+rVV10", "before_relaxation": {"source": "a guess, made by putting other elements into another crystal's structure, with its cell estimated from like compounds, by learned potentials and a fit to DFT's volumes", "space_group": "P6_3/mmc", "cell": {"a": 6.908, "c": 8.42}, "sites": [["Fr", "2a", 0, 0, 0], ["Fr", "2c", "1/3", "2/3", 0.25], ["Rh", "2d", "1/3", "2/3", 0.75], ["O", "6h", 0.8175, 0.635, 0.25]]}}, "values": {"formation_energy_eV_per_atom": -1.131, "energy_above_hull_meV_per_atom": 70, "band_gap_eV": 0.61, "gap_is_direct": false, "least_direct_gap_eV": 0.65, "density_g_per_cm3": 5.89, "volume_Å3_per_atom": 28.03, "magnetic_order": "antiferromagnetic", "kind_of_order_is_decided_in_this_method": false, "net_moment_μB_per_formula_unit": 0.0, "formation_energy_with_spin_orbit_eV_per_atom": -1.135, "band_gap_with_spin_orbit_eV": 0.6, "dimensions_of_bonding": 3, "is_polar": false, "nearest_neighbours_Å": {"Rh–O": 1.76, "Fr–O": 3.01}, "neighbours": {"Fr1": "6 O (4 at 3.01 and 2 at 3.02 Å) [FrO₆ octahedron, angles 72 to 108°]", "Fr2": "6 O (2 at 3.21, 2 at 3.38 and 2 at 3.70 Å)", "Rh": "3 O (2 at 1.76 and 1 at 1.81 Å) [RhO₃ trigonal plane]", "O1": "1 Rh at 1.81 Å and 4 Fr (2 at 3.02 and 2 at 3.38 Å)", "O2": "1 Rh at 1.76 Å and 4 Fr (2 at 3.01, 1 at 3.21 and 1 at 3.70 Å)"}, "shortest_distances_of_other_pairs_Å": {"Fr–Rh": 3.89}, "lowest_mixture_of_other_formulas": [{"formula": "Fr4RhO4", "space_group": "C2/m", "share_of_atoms": 0.375, "formation_energy_eV_per_atom": -1.262, "structure_is_by_analogy": true}, {"formula": "Fr3RhO4", "space_group": "Pnma", "share_of_atoms": 0.333, "formation_energy_eV_per_atom": -1.225, "structure_is_by_analogy": true}, {"formula": "FrRh2O4", "space_group": "C2/m", "share_of_atoms": 0.292, "formation_energy_eV_per_atom": -1.094, "structure_is_by_analogy": true}], "energy_above_that_mixture_meV_per_atom": 70}, "notes_on_the_results": {"notes": ["The lowest orders lie so close that the rougher and the final runs rank them differently, so the kind of order isn't decided.", "The crystal's relaxation began in space group P6_3/mmc with 12 atoms in the primitive cell, and didn't keep that symmetry.", "No other structure of this formula was found to lie lower.", "Against the structure on which the magnetic orders were first compared, the lowest one's relaxation strains the crystal by up to 1.8% and shifts atoms by up to 0.19 Å.", "The band gap is indirect, from Γ to a point near k = (0.48, 0, 0.5). The least direct gap lies at Γ. Here k is in the reciprocal axes of the conventional cell."]}, "run_times": {"relaxation_and_ground_state": ["The learned potential PET-MAD, first guess at the structure, which DFT may not use (12 atoms): 8 s on 4 vCPUs (AMD EPYC).", "r²SCAN+rVV10 single point, 5 runs (12 atoms): from 21 s (100 k-points, light settings) to 91 s (100 k-points, spin-polarised, light settings) on 4 vCPUs (Intel Xeon), summing to 4.8 min.", "r²SCAN+rVV10 single point, 15 runs (spin-polarised): from 27 s (12 atoms, 100 k-points, light settings) to 3.7 min (24 atoms, 72 k-points) on 16 vCPUs (Intel Xeon), summing to 21 min.", "r²SCAN+rVV10 relaxation, 3 runs (spin-polarised): from 2.0 min (12 atoms, 180 k-points, 6 steps) to 6.0 min (24 atoms, 36 k-points, 10 steps) on 16 vCPUs (Intel Xeon), summing to 13 min.", "r²SCAN+rVV10 single point with band energies, 3 runs (12 atoms, spin-polarised): from 54 s (45 k-points, bands at 10 k-points) to 1.9 min (144 k-points, bands at 77 k-points) on 16 vCPUs (Intel Xeon), summing to 3.8 min.", "r²SCAN+rVV10+SOC single point with band energies (12 atoms, 45 k-points, bands at 10 k-points): 2.7 min on 16 vCPUs (Intel Xeon).", "Together these used 11 vCPU-hours."]}}